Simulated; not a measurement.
{"formula": "Ta6MnIn", "space_group": "Pm-3", "property": "magnetic ordering temperature, exchange couplings and magnons", "method": {"name": "r²SCAN linear response, with a classical Monte Carlo", "program": "The DFT code and UppASD 6.0.2"}, "notes": ["The spins are turned slightly, with all the electrons free to relax, and the energy is mapped on E = −Σ J e·e over pairs of unit vectors, so a positive J favours parallel spins.", "The Curie–Weiss temperature is much rougher than an ordering temperature, and can have the wrong sign where couplings compete.", "A coupling's neighbours are the number of such pairs that an atom of its first site has, on average.", "The values leave out spin–orbit coupling.", "The remaining notes are on the crystal's structure and ground state.", "r²SCAN can give a metal moments that are too large, or that the real one lacks, and can choose the wrong order."], "caution": "Some of these results are doubtful; see the notes after them.", "values": {"curie_temperature_K": 791, "mean_field_temperature_K": 917, "curie_weiss_temperature_K": 917, "model_keeps_the_order": true, "magnon_bandwidth_meV": 209, "mean_spins_by_hirshfeld_partitioning_μB": {"Mn": 3.03}, "chief_couplings": [{"pair": "Mn–Mn", "distance_Å": 5.22, "neighbours": 6, "J_meV": 17.3}, {"pair": "Mn–Mn", "distance_Å": 7.39, "neighbours": 12, "J_meV": 9.4}, {"pair": "Mn–Mn", "distance_Å": 9.05, "neighbours": 8, "J_meV": -1.7}, {"pair": "Mn–Mn", "distance_Å": 10.45, "neighbours": 6, "J_meV": 2.0}, {"pair": "Mn–Mn", "distance_Å": 11.68, "neighbours": 12, "J_meV": 0.9}, {"pair": "Mn–Mn", "distance_Å": 11.68, "neighbours": 12, "J_meV": 0.2}, {"pair": "Mn–Mn", "distance_Å": 12.79, "neighbours": 24, "J_meV": 0.38}]}, "structure": {"cell": {"a": 5.223}, "sites": [["Ta", "6f", 0.2445, 0, 0.5], ["Mn", "1a", 0, 0, 0], ["In", "1b", 0.5, 0.5, 0.5]], "relaxed_in": "r²SCAN", "starting_structure": "a guess, made by putting other elements into a known structure and scaling its cell"}, "ground_state": {"method": "r²SCAN", "program": "dft", "energy_above_hull_meV_per_atom": 67, "magnetic_order": "ferrimagnetic"}, "notes_on_the_results": {"notes": ["In this calculation it is a metal. The moment on Ta (0.38 μB) counts as induced, and not as a spin. Induced moments are by Hirshfeld's partitioning. The spins of Mn are given the atoms' own moments, by Hirshfeld's partitioning, since the DFT code's figure for the moment that turns with each is much smaller, or of the other sign. The magnons depend on that choice, and are rough.", "All of one atom's couplings add up to: Mn +237 meV. The model fades them out between 12 and 24 Å, and each sum is of the faded ones, though the chief couplings are given whole.", "In the model this order is stable against every small turn, so no spiral, canting or other order lies lower.", "The magnons are from linear spin-wave theory without anisotropy, and the stiffness D of ħω = Dq² is 6280 meV Å². That is an exchange stiffness A of 11 pJ/m. The stiffness is for the crystal's own net moment, which is 0.21 times the sum of the model's spins. With the two so far apart, neither stiffness is given as a value. The higher magnons would be broadened by the electrons' spin flips.", "The response is on a k-mesh of 686 points, with a smearing of 0.1 eV.", "A metal's distant couplings converge slowly. In our test on 142 metals of up to 16 atoms, by the force theorem, a k-mesh 1.5 times as fine, with the couplings faded out by 36 Å, changed the mean-field temperature by a median 1%. It changed those stiffnesses and magnon speeds that we would give as values by a median 3%, and one in ten by over 14%, and it reversed the order's stability against small turns in 9 of the metals."]}, "run_times": {"this_property": ["r²SCAN single point (8 atoms, 5×5×5 k-mesh, spin-polarised, light settings): 5 s on 4 vCPUs (AMD EPYC).", "r²SCAN single point with exchange couplings (8 atoms, 686 k-points, spin-polarised): 12 min on 4 vCPUs (Intel Xeon).", "UppASD, classical Heisenberg Monte Carlo temperature scan with the model's ground state and spin waves (1 spin and 218 couplings per cell, supercells of some thousands of spins): 3.8 min on 2 vCPUs (AMD EPYC).", "Together these used 58 vCPU-minutes."]}}